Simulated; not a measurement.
{"series": "Adsorption of NH3 on wurtzite ZnO(10-10)", "what_changes": "how the surface is ended", "about": "These values are gathered from the members' own records, and the series may have further members that aren't given here. A pair of members is compared in the methods that have both. The methods disagree on it if two put it in opposite orders, each by more than any stated margin, and it's otherwise too close to tell if one is within that margin. Signs are counted likewise. A percentage is null where the mean size is within the margin. Agreement between methods doesn't show that they're right.", "quantities": [{"quantity": "adsorption energy, in eV", "methods_and_checks": ["Plane-wave PAW DFT, with one adsorbate in a periodic slab's cell. A learned potential proposed the poses, r²SCAN+rVV10 relaxed the best, and the other functionals took its lowest structure, which they relaxed again on metals and left as it was elsewhere, so another form may be lower in them. Each value is for the lowest structure found in which the adsorbate stays whole, counted from the clean slab and the free adsorbate, and is negative for binding. A member that reacted in every start, or in effect in its lowest structure, is missing. Reactions weren't searched for and no barrier was calculated, so a member with no remark on a lower product may be only metastable too. Members can also differ in their cell, as each one's coverage shows, and unlike surfaces in their slab's thickness and in how fully they're ended."], "members": [{"member": "bare wurtzite ZnO(10-10)", "note": "0.7 per nm²; N bonded to the surface's Zn at 2.04 Å, hydrogen-bonded", "r²SCAN+rVV10": -1.46, "rev-vdW-DF2": -1.35, "RPBE-D3": -1.39, "HSE06-D3": -1.4, "ωB97M-V": -1.41}, {"member": "fluorinated wurtzite ZnO(10-10), with 11.9 F per nm²", "note": "0.7 per nm²; N bonded to the surface's Zn at 2.01 Å, hydrogen-bonded, with 1 Zn–O bond of the slab opened; counted from a metastable form of the clean slab; its class is unchecked against measurements", "r²SCAN+rVV10": -1.34, "rev-vdW-DF2": -1.3, "RPBE-D3": -1.29, "HSE06-D3": -1.3, "ωB97M-V": -1.34}, {"member": "hydroxylated wurtzite ZnO(10-10), with 3.0 terminal OH, 3.0 bridging OH and 3.0 H₂O per nm²", "note": "0.7 per nm²; hydrogen-bonded; its class is unchecked against measurements", "r²SCAN+rVV10": -0.57, "rev-vdW-DF2": -0.52, "RPBE-D3": -0.48, "HSE06-D3": -0.56, "ωB97M-V": -0.46}], "agreement": {"margin": 0.05, "all methods": {"on_each_member's_sign": {"agree": 3, "disagree": 0}, "on_each_pair's_order": {"agree": 2, "disagree": 0, "too_close_to_tell": 1}}, "rev-vdW-DF2 against r²SCAN+rVV10": {"on_each_member's_sign": {"agree": 3, "disagree": 0}, "on_each_pair's_order": {"agree": 2, "disagree": 0, "too_close_to_tell": 1}, "mean_difference": 0.0667, "mean_absolute_difference_as_percent_of_the_mean_size": 5.9, "mean_absolute_difference_in_changes_between_members_as_percent_of_their_mean_size": 7.9}, "RPBE-D3 against r²SCAN+rVV10": {"on_each_member's_sign": {"agree": 3, "disagree": 0}, "on_each_pair's_order": {"agree": 3, "disagree": 0}, "mean_difference": 0.07, "mean_absolute_difference_as_percent_of_the_mean_size": 6.2, "mean_absolute_difference_in_changes_between_members_as_percent_of_their_mean_size": 4.5}, "HSE06-D3 against r²SCAN+rVV10": {"on_each_member's_sign": {"agree": 3, "disagree": 0}, "on_each_pair's_order": {"agree": 3, "disagree": 0}, "mean_difference": 0.0367, "mean_absolute_difference_as_percent_of_the_mean_size": 3.3, "mean_absolute_difference_in_changes_between_members_as_percent_of_their_mean_size": 5.6}, "ωB97M-V against r²SCAN+rVV10": {"on_each_member's_sign": {"agree": 3, "disagree": 0}, "on_each_pair's_order": {"agree": 3, "disagree": 0}, "mean_difference": 0.0533, "mean_absolute_difference_as_percent_of_the_mean_size": 4.7, "mean_absolute_difference_in_changes_between_members_as_percent_of_their_mean_size": 12.4}}}]}